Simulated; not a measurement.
{"property": "nucleation of a metal on a surface: a small cluster, flat against heaped", "metal": "Ti", "atoms": 4, "substrate": "bare monoclinic HfO₂(-111)", "series": ["Ti clusters on bare monoclinic HfO₂(-111), by the number of atoms", "Clusters of 4 atoms on bare monoclinic HfO₂(-111), by the metal", "Clusters of 4 Ti atoms, by the substrate"], "slab": "The slab was cut from the bulk crystal, with 3 trilayers, of which the lowest is held. Its back is bare and relaxed. Its cell has 108 atoms.", "method": "Plane-wave PAW DFT, with a dipole correction, a 2×2 k-mesh and 0.03 eV of Gaussian smearing, from which the energies are extrapolated to none. r²SCAN+rVV10 (cutoff 570 eV) chose the structures. PBEsol (510 eV) and rev-vdW-DF2 (510 eV) relaxed those again wherever they give a value, with no wider search. All are on r²SCAN+rVV10's lattice. HSE06+D3(BJ) (510 eV) gives single points on r²SCAN+rVV10's structures. In the DFT code each final energy had a search for lower electronic states with collinear spins, which doesn't try every magnetic order. There is no spin–orbit, zero-point or thermal term, and no vibrations were calculated. The free atom is in each method's lowest state, which needn't be the real atom's.", "search": "The learned potentials PET-MAD-S v1.6.0 and PET-OMat-S v1.0.0 (with D3) and a third one relaxed 450 random, grown and altered starts, and any that split or came within 4.3 Å of its periodic image was dropped. r²SCAN+rVV10 at 450 eV on a 1×1 k-mesh shifted off Γ began to relax 22 of their low structures, and went on with 9, of which 3 had the full settings. A potential also chose some of the relaxations' steps, but every structure here ends on DFT's own forces (at most 0.06 eV/Å, or 0.08 in the other relaxed methods). In PBEsol the lone adatom is a lower one, at another site or spin than the one that is printed, from a separate search for its diffusion in the same cell. The clusters had no such search, so that is left out of the agreement on the binding's sign.", "definitions": "A cluster is heaped if an atom sits on top of others, or stands over 1.2 Å above one and clearly further from the slab, so an upright one counts. Any other is called flat, and can be tilted, puckered or even three-dimensional. Either may be a saddle. One under which a bond of the slab has parted counts apart, as reacted. Reactions, alloying and defects weren't searched for. But for their difference, the energies are of the lower of flat and heaped, and a positive binding is a gain.", "known_errors": "This method missed our own marks against measurements. In r²SCAN+rVV10, dimers' binding on metals had a median error of 47% (0.09 eV; always guessing the measured median gives 34%), too strong in 6 of 14, with the right sign in 10 of 11 changes over 0.1 eV. Lone atoms' binding, nearly all on metals, had a median error of 26% (0.53 eV; always guessing the measured median gives 15%), too strong in 21 of 26, with the right sign in 48 of 62 changes over 0.1 eV. Whether the flat cluster of six is the lower gave the observed wetting in 50 of 59 pairs, and wrongly said 'wets' in 9 and 'does not wet' in 0, while guessing that metals alone are wetted gets 50. No nitride, silica or passivated face was among these. A search of twice the effort from another seed, on 25 random pairs of this sort, ended over 0.1 eV lower for 8 of 129 structures and as much higher for 1 (by at most 1.2 eV, or 11% of that one's binding against free atoms). It found 6 forms that the first hadn't, and missed 3. With a denser mesh (and a metal one layer thicker) or a wider sheet, the binding per atom of 12 clusters of four against free atoms moved by at most 0.09 eV (2%). Heaped less flat moved by at most 0.11 eV (10% of its mean size), but for one case whose new search missed the lowest heap, by 2.0 eV.", "doubts": ["Some of these results are doubtful; see the notes after them."], "energies_eV": {"heaped less flat, for the whole cluster (positive if flat is lower)": {"r²SCAN+rVV10": 0.51, "PBEsol": 0.44, "rev-vdW-DF2": 0.42}, "binding per atom, against lone adatoms": {"r²SCAN+rVV10": 0.83, "PBEsol": 1.27, "rev-vdW-DF2": 1.2}, "binding of the last atom, against a lone adatom": {"r²SCAN+rVV10": 1.12, "PBEsol": 1.62, "rev-vdW-DF2": 1.5}, "energy per atom over the bulk metal": {"r²SCAN+rVV10": 1.26, "PBEsol": 1.37, "rev-vdW-DF2": 1.3}, "binding per atom, against free atoms": {"r²SCAN+rVV10": 3.62, "PBEsol": 4.45, "rev-vdW-DF2": 4.08}, "binding against two clusters, of 2 and 2 atoms": {"r²SCAN+rVV10": 1.67, "PBEsol": 2.61, "rev-vdW-DF2": 2.47}}, "agreement_on_the_sign": {"heaped less flat, for the whole cluster (positive if flat is lower)": "all 3 methods agree", "binding per atom, against lone adatoms": "all 2 methods agree"}, "changes_of_form": ["In HSE06+D3(BJ) the flat cluster gave no value."], "structures_in_r²SCAN+rVV10": {"surface_cell_ang": [[11.87, 0.0], [-4.94, 11.03]], "flat": {"shape": "planar", "raised_atoms": 0, "distances_between_neighbours_ang": [2.35, 2.45, 2.7, 2.97, 3.0], "each_atom's_nearest_in_the_slab_ang": ["O 2.09, O 2.10", "O 2.03", "O 2.03", "O 2.07, O 2.08"], "heights_over_the_clean_slab's_highest_atom_but_H_ang": [0.72, 1.25, 1.29, 0.86], "largest_move_of_a_slab_atom_but_H_ang": 0.29, "bader_charge_e": 1.78, "atoms'_Hirshfeld_moments_muB": [0.5, 0.8, 1.4, 1.2], "moment_of_the_cell_muB": 4.0, "highest_filled_and_lowest_empty_level_on_the_mesh_from_the_vacuum_eV": [-3.52, -2.94], "binding_within_the_cluster_lifted_off_and_frozen_eV": 5.71, "binding_of_that_frozen_cluster_to_the_slab_eV": 8.77, "distance_to_its_periodic_image_ang": 8.8, "atoms_from_its_middle_ang": ["Ti -1.03 1.11 -0.31", "Ti 1.15 -0.84 0.22", "Ti 1.19 1.61 0.26", "Ti -1.31 -1.87 -0.17"], "nearest_slab_atoms_ang": ["O 2.05 -1.42 -1.50", "O 1.95 2.65 -1.31", "O -1.62 -3.77 -0.94", "O -1.92 -1.52 -2.13", "O -1.08 3.10 -0.93", "O -1.19 0.90 -2.40", "Hf 0.10 -0.85 -2.41", "Hf 0.17 2.49 -2.54", "Hf -3.19 0.25 -2.12", "Hf -3.29 -3.15 -2.01", "Hf 3.11 0.58 -1.81", "O -3.76 2.38 -1.55", "O -4.35 -1.35 -1.51"]}, "heaped": {"shape": "three-dimensional", "raised_atoms": 1, "distances_between_neighbours_ang": [2.4, 2.51, 2.61, 2.69, 3.24, 3.26], "each_atom's_nearest_in_the_slab_ang": ["O 2.08, O 2.13", "O 2.08", "Hf 3.53", "O 2.00, O 2.08"], "heights_over_the_clean_slab's_highest_atom_but_H_ang": [0.76, 1.26, 2.31, 0.84], "largest_move_of_a_slab_atom_but_H_ang": 0.25, "bader_charge_e": 1.39, "atoms'_Hirshfeld_moments_muB": [0.0, -1.0, 1.8, 1.3], "moment_of_the_cell_muB": 2.0, "highest_filled_and_lowest_empty_level_on_the_mesh_from_the_vacuum_eV": [-3.36, -2.59], "binding_within_the_cluster_lifted_off_and_frozen_eV": 6.07, "binding_of_that_frozen_cluster_to_the_slab_eV": 7.89, "distance_to_its_periodic_image_ang": 8.9, "atoms_from_its_middle_ang": ["Ti -0.01 1.62 -0.53", "Ti 1.76 -0.34 -0.03", "Ti -1.26 0.29 1.02", "Ti -0.49 -1.58 -0.46"], "nearest_slab_atoms_ang": ["O -0.87 -3.40 -1.22", "O -1.16 -1.09 -2.36", "O 2.79 -0.95 -1.73", "O -0.20 3.57 -1.25", "O -0.41 1.35 -2.60", "Hf 0.84 -0.40 -2.66", "Hf 0.98 2.96 -2.87", "Hf -2.56 -2.71 -2.30", "Hf -2.39 0.70 -2.30", "Hf 3.80 1.09 -2.10", "O 2.76 3.02 -1.79", "O 1.26 -2.45 -3.22"]}}, "states_in_HSE06+D3(BJ)": {"heaped": {"moment_of_the_cell_muB": 0.0, "highest_filled_and_lowest_empty_level_on_the_mesh_from_the_vacuum_eV": [-3.41, -2.28]}, "clean slab": {"band_edges_from_the_vacuum_on_a_2x2_mesh_through_Gamma_eV": [-7.52, -1.91]}}, "lone_adatom": {"binding_against_the_free_atom_eV": {"r²SCAN+rVV10": 2.79, "PBEsol": 3.18, "rev-vdW-DF2": 2.89, "HSE06+D3(BJ)": 2.65}, "in_r²SCAN+rVV10": {"each_atom's_nearest_in_the_slab_ang": ["O 2.00, O 2.15"], "heights_over_the_clean_slab's_highest_atom_but_H_ang": [0.76], "largest_move_of_a_slab_atom_but_H_ang": 0.23, "bader_charge_e": 0.69, "atoms'_Hirshfeld_moments_muB": [2.7], "moment_of_the_cell_muB": 4.0, "highest_filled_and_lowest_empty_level_on_the_mesh_from_the_vacuum_eV": [-3.44, -2.42]}}, "free_atom's_unpaired_electrons": {"r²SCAN+rVV10": 4.0, "PBEsol": 4.0, "rev-vdW-DF2": 3.5, "HSE06+D3(BJ)": 2.0}, "bulk_metal_cohesive_energy_eV": {"r²SCAN+rVV10": 4.88, "PBEsol": 5.82, "rev-vdW-DF2": 5.38}, "clean_slab_in_r²SCAN+rVV10": {"band_edges_from_the_vacuum_on_a_2x2_mesh_through_Gamma_eV": [-6.84, -2.35]}, "other_runs": "Those of the lone adatom, the clean slab and the other references are in this pair's record of two atoms, and each smaller cluster's in its own.", "notes_on_the_results": {"doubts": ["With 1 and 2 Ti a reacted structure lies lower in r²SCAN+rVV10, so the intact ones that the energies use are only metastable."]}, "run_times": ["relaxations with a learned potential, and not DFT, 5 runs (112 atoms): 2 to 28 s each on one shared H100.", "search for a cluster's structures on the learned potential PET-MAD-S v1.6.0 (112 atoms): 628 s on 8 vCPUs (AMD EPYC).", "search for a cluster's structures on the learned potential PET-OMat-S v1.0.0 (112 atoms): 499 s on 8 vCPUs (AMD EPYC).", "r²SCAN+rVV10 points of a first look at a cluster, in the DFT code, 10 runs (112 atoms): 303 to 884 s each on 8 vCPUs (AMD EPYC, Intel Xeon).", "r²SCAN+rVV10 points of a first look at a cluster (first steps chosen on PET-OMat-S v1.0.0, corrected to them), in the DFT code, 7 runs (112 atoms): 284 to 951 s each on 8 vCPUs (AMD EPYC, Intel Xeon).", "r²SCAN+rVV10 points of a first look at a cluster (first steps chosen on PET-MAD-S v1.6.0, corrected to them), in the DFT code, 5 runs (112 atoms): 352 to 775 s each on 8 vCPUs (AMD EPYC, Intel Xeon).", "r²SCAN+rVV10 points that relax a cluster (first steps chosen on PET-MAD-S v1.6.0, corrected to them), in the DFT code, 4 runs (112 atoms): 274 to 1,055 s each on 8 vCPUs (AMD EPYC, Intel Xeon).", "r²SCAN+rVV10 points that relax a cluster (first steps chosen on PET-OMat-S v1.0.0, corrected to them), in the DFT code, 3 runs (112 atoms): 381 to 610 s each on 8 vCPUs (AMD EPYC, Intel Xeon).", "r²SCAN+rVV10 points that relax a cluster, in the DFT code, 2 runs (112 atoms): 1,190 to 1,425 s each on 8 vCPUs (Intel Xeon).", "r²SCAN+rVV10 points that relax a cluster, with the search for lower states (first steps chosen on PET-MAD-S v1.6.0, corrected to them), in the DFT code, 2 runs (112 atoms): 3,637 to 4,496 s each on 16 vCPUs (AMD EPYC).", "r²SCAN+rVV10 points that relax a cluster, with the search for lower states (first steps chosen on PET-OMat-S v1.0.0, corrected to them), in the DFT code (112 atoms): 6,371 s on 16 vCPUs (Intel Xeon).", "PBEsol points that relax a cluster, with the search for lower states (first steps chosen on PET-MAD-S v1.6.0, corrected to them), in the DFT code, 2 runs (112 atoms): 2,321 to 2,598 s each on 16 vCPUs (AMD EPYC, Intel Xeon 6975P-C).", "rev-vdW-DF2 points that relax a cluster, with the search for lower states (first steps chosen on PET-MAD-S v1.6.0, corrected to them), in the DFT code, 2 runs (112 atoms): 1,510 to 2,121 s each on 16 vCPUs (Intel Xeon 6975P-C).", "HSE06+D3(BJ) single point, with no result as it ran out of memory, 2 runs: 13,105 to 14,287 s each on 32 vCPUs (AMD EPYC).", "HSE06+D3(BJ) single point, with no result as it ran out of memory: 28,680 s on 60 vCPUs (Intel Xeon).", "r²SCAN+rVV10 single points of a cluster lifted off its slab, with the search for lower states, in the DFT code, 2 runs (4 atoms): 1,172 to 1,522 s each on 8 vCPUs (Intel Xeon).", "HSE06+D3(BJ) single point of a cluster on its slab, with the search for lower states, in the DFT code (112 atoms): 20,267 s on 60 vCPUs (Intel Xeon)."]}